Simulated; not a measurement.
{"reaction": "Pt(CH3)2(cod) + SiH2Cl2 → Pt(SiHCl2)(CH3)(cod) + CH4", "what": "Silylation in the gas: the SiHCl2 of SiH2Cl2 takes the place of CH3 on Pt, and that leaves with its H.", "abbreviations": {"cod": "1,5-cyclooctadiene, C8H12"}, "about": "One reaction of two uncharged molecules in the gas. The first is a precursor for atomic layer or chemical vapour deposition, a fragment of one or the product of its earlier exchanges, and the other a co-reactant, etchant, by-product or radical that it may meet. Such reactions run where doses overlap, and are only analogues of those on a surface. The reaction was listed by rule, so the same pair may react faster in another way, and its molecules may never have been made. Each is taken as a monomer, though some, such as BH3 and many of Al's, dimerise. Formulas show which atoms are joined, and no multiple bonds.", "method": {"program": "PySCF 2.15.1, in Gaussian basis sets with density fitting. Elements beyond Kr have scalar-relativistic core potentials, and lighter ones no relativity.", "search": "The learned potential OrbMol-v2 searched each molecule's shapes, conformers and spins. It sought the path from random guesses with the bonds half made, and by drawing the free molecules together, and followed each saddle down on both sides. Isomers of one complex are taken to interconvert freely.", "structures": "The lowest few forms of each molecule and the lowest path's saddles were relaxed in ωB97X-D3(BJ), in def2-TZVP with def2-SVP on C and H. So were that path's intermediates, and the reactants' complex and the deepest one where the potential binds them by over 34 kJ/mol, in one whole spin. That functional also gave the harmonic vibrations (by finite differences), the dipoles, the Mayer bond orders and the Hirshfeld charges, whose free atoms are spherical, spin-restricted Hartree–Fock ones.", "energies": "Single points on those structures in def2-TZVPD, with no counterpoise correction. ωB97M-V is the main method, and each molecule has the spin that is lowest in it. Open shells are unrestricted, and so is a singlet saddle, pair's complex or molecule with a partly filled d shell, where ωB97X-D3(BJ) finds that lower. Those states were tested for stability only in that functional, from which the others start. The d⁰ molecules of Cr, Ru and Os were tested too, unless a doubt says otherwise, but are taken as open shells only where all four functionals prefer that by 8 kJ/mol or more, since exact exchange favours it. Other singlet molecules are restricted and untested. r²SCAN has no exact exchange, and usually puts barriers too low. Spin–orbit coupling is left out, but for the levels of free O, OH and halogen atoms, which are from separate first-order PBE0 runs in our DFT code.", "thermal_terms": "Ideal gases at 1 bar, of rigid rotors with unscaled harmonic vibrations, each in one conformer. The entropy of modes under about 100 cm⁻¹ is damped by Grimme's formula. All the methods share these terms.", "rates": "Transition-state theory from the free reactants over each saddle, with Eckart's tunnelling. That is in series with their meeting, as hard spheres 5 Å across, and with the products' parting, by detailed balance with such a meeting (or for a single product, with its falling apart at kT/h). They're forward rates, in the limit of high pressure, with any complex in a steady state. An error of 10 kJ/mol changes one eightfold at 300 °C. The shared entropies' error can be tenfold too, and isn't in the spread."}, "known_errors": ["Against measurements on small molecules, ωB97M-V missed three of our five marks. Its reaction enthalpies are off by 7 kJ/mol on average (8%) in 27 cases with no transition metal, which passed, and by 20 (24%) in 14 with one, which missed. Its 16 rates of abstraction are off threefold on average, which passed. Its 12 other rates are off twentyfold, and their changes between like cases by 106%, which missed. The worst are its only two of transition metals: Ti(NMe2)4 with NH3 is ten million times too slow, for no known reason, and Fe(CO)4 with H2, which changes spin, 20,000 times too fast. Its 20 activation energies are off by 7 kJ/mol (42%), which missed. In that order CCSD(T), which lacks that Ti case, is off by 6%, 16%, elevenfold, eightfold and 21%. Four more cases have no calculated rate. Nearly all the rates are of silanes and germanes, and none is of Mo, W, Ru, Rh or Ir, nor of an exchange between centres, a silylation, an addition to an oxo or a transfer of O.", "In 47 random cases with a rate, most of them small, a separate search from other random starts gave one over ten times higher in 1 (2%), by 300,000 times, and over ten times lower in 2.", "DFT refines only the potential's lowest saddle for a stage, unless that fails. "], "molecules": {"Pt(CH3)2(cod)": {"spin": "singlet", "reacting_bonds": ["Pt–C 2.06 Å, order 0.93"], "charges_e": ["Pt +0.36"], "dipole_D": 3.82, "symmetry_number": 2}, "SiH2Cl2": {"spin": "singlet", "reacting_bonds": ["H–Si 1.47 Å, order 0.94"], "dipole_D": 1.23, "symmetry_number": 2}, "Pt(SiHCl2)(CH3)(cod)": {"spin": "singlet", "reacting_bonds": ["Pt–Si 2.28 Å, order 0.92"], "charges_e": ["Pt +0.25"], "dipole_D": 6.9, "symmetry_number": 1}, "CH4": {"spin": "singlet", "reacting_bonds": ["H–C 1.10 Å, order 1.00"], "dipole_D": 0.0, "symmetry_number": 12}}, "reaction_enthalpy_at_298_K_kJ_mol": {"ωB97M-V": -130.5, "PW6B95-D3(BJ)": -134.0, "PBE0-D3(BJ)": -130.9, "r²SCAN-D4": -123.5, "range": "10.5 kJ/mol, 8% of their mean size", "signs": "agree"}, "of_which_zero_point_kJ_mol": 1.9, "reaction_entropy_at_298_K_J_mol_K": -23.6, "ωB97M-V_reaction_free_energy_at_1_bar_kJ_mol": {"100 °C": -120.9, "200 °C": -117.4, "300 °C": -113.8, "400 °C": -109.9}, "paths": [{"whole_spin": "singlet", "tries": 208, "path": "The lowest found. A lower one may exist.", "stages": [{"imaginary_mode_cm-1": "94i", "enthalpy_over_the_free_reactants_at_298_K_kJ_mol": {"ωB97M-V": 44.2, "PW6B95-D3(BJ)": 46.6, "PBE0-D3(BJ)": 37.2, "r²SCAN-D4": 45.7, "range": "9.4 kJ/mol, 22% of their mean size", "signs": "agree"}, "of_which_zero_point_kJ_mol": 6.1, "entropy_at_298_K_J_mol_K": -190.5, "parting": ["Pt–C 2.08 Å, order 0.96", "H–Si 1.56 Å, order 0.73"], "forming": ["Pt–Si 2.61 Å, order 0.36", "H–C 2.66 Å, order 0.00"], "other_bonds_between_the_two": ["Pt–H 1.82 Å, order 0.21"], "charge_on_the_first_reactants_atoms_e": 0.13, "structure_Å": "Pt 0.00 0.00 0.00; C 1.61 0.21 -1.30; H 2.36 -0.56 -1.10; H 2.08 1.20 -1.17; H 1.28 0.12 -2.34; C -0.59 1.82 -0.95; H -0.36 1.83 -2.03; H -1.66 2.06 -0.83; H -0.01 2.63 -0.49; C -1.64 -0.54 1.51; H -2.57 -0.69 0.95; C -1.24 0.78 1.69; H -1.88 1.55 1.26; C -0.27 1.28 2.74; H -0.80 1.43 3.70; H 0.07 2.28 2.42; C 0.96 0.38 2.94; H 0.75 -0.41 3.67; H 1.77 0.98 3.37; C 1.45 -0.24 1.64; H 2.39 0.15 1.25; C 1.06 -1.52 1.19; H 1.74 -2.03 0.51; C 0.06 -2.43 1.89; H 0.55 -2.96 2.73; H -0.23 -3.20 1.16; C -1.21 -1.71 2.38; H -1.08 -1.35 3.41; H -2.03 -2.43 2.42; Cl -1.37 -0.47 -3.64; Si -1.83 -0.82 -1.67; H -2.83 0.18 -1.26; H -0.51 -1.38 -1.06; Cl -2.90 -2.59 -1.55"}, {"saddle_between": "an intermediate that of the reacting bonds has only the old Pt–C and the new Pt–Si and the products' complex, by descents on the potential, whose saddle is like this one", "imaginary_mode_cm-1": "917i", "enthalpy_over_the_free_reactants_at_298_K_kJ_mol": {"ωB97M-V": 32.6, "PW6B95-D3(BJ)": 39.8, "PBE0-D3(BJ)": 26.9, "r²SCAN-D4": 36.3, "range": "12.9 kJ/mol, 38% of their mean size", "signs": "agree"}, "of_which_zero_point_kJ_mol": 5.8, "entropy_at_298_K_J_mol_K": -188.1, "parting": ["Pt–C 2.26 Å, order 0.58", "H–Si 2.80 Å, order 0.04"], "forming": ["Pt–Si 2.36 Å, order 0.75", "H–C 1.58 Å, order 0.38"], "other_bonds_between_the_two": ["Pt–H 1.60 Å, order 0.58", "C–Si 2.78 Å, order 0.12"], "charge_on_the_first_reactants_atoms_e": 0.23, "structure_Å": "Pt 0.00 0.00 0.00; C 1.55 0.66 -1.24; H 2.37 1.13 -0.68; H 1.19 1.39 -1.98; H 1.94 -0.22 -1.77; C -0.87 -0.86 -1.90; H -0.58 -0.32 -2.81; H -0.33 -1.82 -1.89; H -1.95 -1.06 -1.92; C 1.44 -0.82 1.46; H 2.36 -0.25 1.32; C 1.17 -1.82 0.51; H 1.92 -1.95 -0.29; C 0.24 -3.00 0.70; H 0.75 -3.81 1.25; H 0.01 -3.40 -0.30; C -1.07 -2.63 1.40; H -0.97 -2.70 2.49; H -1.85 -3.35 1.12; C -1.58 -1.23 1.06; H -2.45 -1.18 0.40; C -1.34 -0.11 1.84; H -2.04 0.72 1.77; C -0.44 -0.09 3.06; H -1.00 -0.51 3.92; H -0.24 0.96 3.31; C 0.90 -0.83 2.88; H 0.81 -1.88 3.22; H 1.64 -0.37 3.54; Cl 1.84 2.54 1.97; Si 0.25 2.25 0.65; H -1.05 0.49 -1.11; H 0.57 3.20 -0.45; Cl -1.35 3.21 1.59"}], "lowest_complexes_found": [{"what": "an intermediate that of the reacting bonds has only the old Pt–C and the new Pt–Si", "enthalpy_over_the_free_reactants_at_298_K_kJ_mol": {"ωB97M-V": -26.4, "PW6B95-D3(BJ)": -14.3, "PBE0-D3(BJ)": -22.2, "r²SCAN-D4": -18.4, "range": "12.1 kJ/mol, 60% of their mean size", "signs": "agree"}, "entropy_at_298_K_J_mol_K": -183.9, "parting": ["Pt–C 2.08 Å, order 0.91", "H–Si 2.69 Å, order 0.06"], "forming": ["Pt–Si 2.27 Å, order 0.88", "H–C 2.46 Å, order 0.03"], "other_bonds_between_the_two": ["Pt–H 1.61 Å, order 0.73"], "charge_on_the_first_reactants_atoms_e": 0.23}]}], "rates": {"°C": [100, 200, 300, 400], "log10_rate_constant_cm3_per_molecule_and_s": {"ωB97M-V": [-22.7, -21.3, -20.3, -19.7], "PW6B95-D3(BJ)": [-23.0, -21.5, -20.6, -19.9], "PBE0-D3(BJ)": [-21.7, -20.5, -19.7, -19.1], "r²SCAN-D4": [-22.9, -21.4, -20.5, -19.8], "range": [1.3, 1.0, 0.9, 0.8]}, "ωB97M-V_log10_chance_per_collision": [-13.1, -11.7, -10.8, -10.2], "ωB97M-V_limited_at_300_°C_by": "a saddle", "ωB97M-V_tunnelling_factor_at_the_highest_saddle": [1.0, 1.0, 1.0, 1.0]}, "run_times": ["search over shapes, conformers and spins, with the learned potential OrbMol-v2, 2 runs (29 atoms): 169 to 180 s each on 16 vCPUs (AMD EPYC).", "ωB97X-D3(BJ) relaxations and vibrations, and single points in four functionals, in PySCF (29 atoms): 2,460 s on 8 vCPUs (AMD EPYC).", "search over shapes, conformers and spins, with the learned potential OrbMol-v2, 2 runs (5 atoms): 9 to 13 s each on 4 vCPUs (Intel Xeon).", "ωB97X-D3(BJ) relaxations and vibrations, and single points in four functionals, in PySCF, 2 runs (5 atoms): 15 to 66 s each on 4 vCPUs (AMD EPYC).", "ωB97X-D3(BJ) relaxations and vibrations, and single points in four functionals, in PySCF (29 atoms): 4,277 s on 16 vCPUs (AMD EPYC).", "search for a reaction's path, with the learned potential OrbMol-v2, 2 runs (34 atoms): 2,757 to 3,752 s each on 16 vCPUs (AMD EPYC).", "ωB97X-D3(BJ) saddle search and vibrations, and single points in four functionals, in PySCF, 2 runs (34 atoms): 5,063 to 6,431 s each on 16 vCPUs (AMD EPYC).", "ωB97X-D3(BJ) relaxation of a complex, its vibrations, and single points in four functionals, in PySCF (34 atoms): 8,167 s on 16 vCPUs (AMD EPYC)."]}